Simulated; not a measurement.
{"series": "Thermal ALD from Mo((CH3)3CN)2(N(CH3)2)2 and SiHCl3 and then H2", "what_changes": "the film or its face", "about": "These values are gathered from the members' own records, and the series may have further members that aren't given here. A pair of members is compared in the methods that have both. The methods disagree on it if two put it in opposite orders, each by more than any stated margin, and it's otherwise too close to tell if one is within that margin. Signs are counted likewise. A percentage is null where the mean size is within the margin. Agreement between methods doesn't show that they're right.", "quantities": [{"quantity": "the lowest temperature at which the precursor by itself goes on depositing its metal, or a carbide, nitride, oxide or phosphide of it, in K", "methods_and_checks": ["Our own mean-field simulations of thermal ALD on one face of the film, every 25 °C from 50 to 650 °C, with rate constants from plane-wave DFT: rev-vdW-DF2's structures and vibrations, and each functional's single points. Doses are 10 Pa of the precursor for 2 s and 100 Pa of each co-reactant for 10 s. optB88-vdW is close kin to rev-vdW-DF2, and RPBE has no dispersion, which can give a molecule a false barrier to landing. The model has only the film's own surface and buries free carbon only where a quantity says so, so it can miss the decomposition that ends a real window. It assumes that by-products never return, so that an uphill cycle can run, that a dose of Si or B limits itself, and that just one layer of a compound film can react in a cycle, and mixes freely. It also assumes that H and a co-reactant's own species don't crowd the precursor's, though in DFT's layers they do. Many windows rest on that, so a note gives rev-vdW-DF2's value with shared crowding where it differs. Each cycle has its own list of steps, whose choice can change a carbon-bearing precursor's growth hundreds of times, and decide whether there is any. A full layer can jam, since a step's products need their whole size in it, which can give a false lack of growth. Growth can be very sensitive to those sizes: making one residue 7% smaller cut one cycle's a hundredfold, and giving fragments that differ only in H their own sizes, in place of one, moved some onsets by over 200 K, in several functionals alike. Growth counts as the film's where it's near its composition, the precursor doesn't go on depositing with its residues, and no one foreign solid stays favoured, with over one atom a nm² of its foreign elements on the face, through all the doses (in unlimited growth, the precursor's) of the last cycle, or of most of the last ones where they swing. One usually is after some dose, so a real film may be impure. Growth doesn't count as self-limited where a longer dose of the precursor, or of a co-reactant with Al or Zn, was found to raise the deposit steeply, to several layers. All four functionals put every checked deposition from a halide, a carbonyl or RuO4 too far uphill, by about half of its enthalpy's mean size, so a lack of growth, or etching, may be false even where they agree. This model missed our pass mark against published processes (70% of each outcome right, and temperatures within 50 K, better than guessing their median and 75% in order). So did an earlier version, whose cases guided its changes. It ran at its own doses, on flat faces, and is fitted to no case, but wasn't built blind to any. Growth counted, self-limited or not, at any temperature that the paper tried, unless one foreign solid stayed favoured. The figures are rev-vdW-DF2's. Its new cases are too few for a pass. Of 6 processes that grew the metal, it grew it in 3, but all of those are just old cases with one more dose. In 6 that grew an oxide or a nitride, it grew no metal, but nothing else either. For 7 precursors, its temperatures of decomposition were a mean 219 K from the published ones (42% of the absolute temperature; +162 K with its sign), or 120 K (23%; +40 K) if their carbon can become graphite, against 85 K for guessing their median. Many of the published ones are only upper bounds, and one is disputed. On the old cases, which are no test of the changes, it grew the metal in 19 of the 24 that did (RPBE in 4, and rev-vdW-DF2 in 2 if every adsorbate crowds every other), and wrongly in 3 of the 11 that didn't. It was off by 78 K (16%; +58 K) in 18 lowest reported temperatures of growth, against 47 K for guessing, and by 267 K (50%; +255 K) in 8 of decomposition, or 126 K (24%; +37 K) with graphite, against 86 K. Temperatures outside 50 to 650 °C count as those ends, and without graphite 9 of the 15 precursors didn't decompose below 650 °C. Most of the processes that grew the metal burn the ligands of Ru, Rh or Ir, and none confirms the model's growth from a chloride, or of a silicide or an aluminide. The model also missed our pass mark on published processes for Co, Cu, Ni, Pt, W and four nitrides, with no silicide or aluminide among them. They were listed beforehand, but the model was then changed after runs on closely related cycles, and a few weren't calculated. In rev-vdW-DF2 it grew the metal in 13 of 15 that did (7 if every adsorbate crowds every other, and 4 in RPBE), though two of those were only a Cu precursor's own decomposition. The count stayed at 13 until more of nitrogen's steps were added, which made it 14, but that came after these results had been seen, so the gain is no test. It grew the metal in just 2 of 12 more that had been set aside as poorer tests. It grew a conducting nitride in 2 of 10 that did, and only from 450 °C. Of 28 that gave an oxide, another nitride or nothing, it wrongly grew the conductor in 11 (4 with that crowding), and nothing in 14. With O₂ or O₃ as the only co-reactant, all 12 processes of Co, Cu, Ni and W really gave oxides, but it gave the metal in 7. It was off by a mean 122 K (23% of the absolute temperature; +89 K with its sign) in 11 lowest reported temperatures of growth, most of all on the nitrides, against 79 K for guessing their median. In 11 temperatures of decomposition, many only bounds and none on Cu or Ni, it was off by 264 K (51%; +264 K), or 135 K (26%; +84 K) with graphite, against 66 K. Those figures count as 650 °C the 2 that didn't grow below that, and the 7 that didn't decompose (1 with graphite)."], "members": [{"member": "Mo₃Si(110)", "note": "No temperature can be given in RPBE. With shared crowding, 523 K. Any metal from the precursor by itself grows at this compound face's rates, though it would soon cover the face, so such growth may be false. The precursor's carbon has no sink in the model's main runs, so any that stays shuts the face, and limits the growth by assumption. A lack of deposition by the precursor alone, or a window's upper end, is therefore no sign that it's stable. In the other limit, if its carbon can also become graphite with no barrier, which may be too easy, the precursor alone first goes on depositing at 250 °C in rev-vdW-DF2. Only bare C atoms and chains become graphite, so any other fragments can jam the face, and delay that by over 100 K. Near or below the simulated amounts of N*, DFT's layers rebuild the face or react, so their saturation is unsure, and a real face may go on reacting.", "rev-vdW-DF2": 548.0, "optB88-vdW": 573.0}, {"member": "Mo₅Si₃(110)", "note": "No temperature can be given in RPBE. Any metal from the precursor by itself grows at this compound face's rates, though it would soon cover the face, so such growth may be false. The precursor's carbon has no sink in the model's main runs, so any that stays shuts the face, and limits the growth by assumption. A lack of deposition by the precursor alone, or a window's upper end, is therefore no sign that it's stable. In the other limit, if its carbon can also become graphite with no barrier, which may be too easy, the precursor alone first goes on depositing at 475 °C in rev-vdW-DF2. Only bare C atoms and chains become graphite, so any other fragments can jam the face, and delay that by over 100 K. Near or below the simulated amounts of N*, DFT's layers rebuild the face or react, so their saturation is unsure, and a real face may go on reacting.", "rev-vdW-DF2": 748.0, "optB88-vdW": 798.0}, {"member": "hexagonal MoSi₂(10-11)", "note": "No temperature can be given in RPBE. Any metal from the precursor by itself grows at this compound face's rates, though it would soon cover the face, so such growth may be false. The precursor's carbon has no sink in the model's main runs, so any that stays shuts the face, and limits the growth by assumption. A lack of deposition by the precursor alone, or a window's upper end, is therefore no sign that it's stable. In the other limit, if its carbon can also become graphite with no barrier, which may be too easy, the precursor alone first goes on depositing at 550 °C in rev-vdW-DF2. Only bare C atoms and chains become graphite, so any other fragments can jam the face, and delay that by over 100 K. Near or below the simulated amounts of N*, DFT's layers rebuild the face or react, so their saturation is unsure, and a real face may go on reacting.", "r²SCAN+rVV10": 923.0}, {"member": "tetragonal MoSi₂(110)", "note": "No temperature can be given in rev-vdW-DF2, r²SCAN+rVV10 and RPBE. With shared crowding, 923 K. Any metal from the precursor by itself grows at this compound face's rates, though it would soon cover the face, so such growth may be false. The precursor's carbon has no sink in the model's main runs, so any that stays shuts the face, and limits the growth by assumption. A lack of deposition by the precursor alone, or a window's upper end, is therefore no sign that it's stable. In the other limit, if its carbon can also become graphite with no barrier, which may be too easy, the precursor alone first goes on depositing at 400 °C in rev-vdW-DF2. Only bare C atoms and chains become graphite, so any other fragments can jam the face, and delay that by over 100 K. Near or below the simulated amounts of N*, DFT's layers rebuild the face or react, so their saturation is unsure, and a real face may go on reacting.", "optB88-vdW": 898.0}, {"member": "tetragonal MoSi₂(112)", "note": "No temperature can be given in RPBE. With shared crowding, 573 K. Any metal from the precursor by itself grows at this compound face's rates, though it would soon cover the face, so such growth may be false. The precursor's carbon has no sink in the model's main runs, so any that stays shuts the face, and limits the growth by assumption. A lack of deposition by the precursor alone, or a window's upper end, is therefore no sign that it's stable. In the other limit, if its carbon can also become graphite with no barrier, which may be too easy, the precursor alone first goes on depositing at 500 °C in rev-vdW-DF2. Only bare C atoms and chains become graphite, so any other fragments can jam the face, and delay that by over 100 K. Near or below the simulated amounts of N*, DFT's layers rebuild the face or react, so their saturation is unsure, and a real face may go on reacting.", "rev-vdW-DF2": 773.0, "r²SCAN+rVV10": 523.0, "optB88-vdW": 798.0}]}, {"quantity": "the lowest temperature at which one dose of the precursor by itself leaves a C atom a nm² in broken ligands, in K", "methods_and_checks": ["Our own mean-field simulations of thermal ALD on one face of the film, every 25 °C from 50 to 650 °C, with rate constants from plane-wave DFT: rev-vdW-DF2's structures and vibrations, and each functional's single points. Doses are 10 Pa of the precursor for 2 s and 100 Pa of each co-reactant for 10 s. optB88-vdW is close kin to rev-vdW-DF2, and RPBE has no dispersion, which can give a molecule a false barrier to landing. The model has only the film's own surface and buries free carbon only where a quantity says so, so it can miss the decomposition that ends a real window. It assumes that by-products never return, so that an uphill cycle can run, that a dose of Si or B limits itself, and that just one layer of a compound film can react in a cycle, and mixes freely. It also assumes that H and a co-reactant's own species don't crowd the precursor's, though in DFT's layers they do. Many windows rest on that, so a note gives rev-vdW-DF2's value with shared crowding where it differs. Each cycle has its own list of steps, whose choice can change a carbon-bearing precursor's growth hundreds of times, and decide whether there is any. A full layer can jam, since a step's products need their whole size in it, which can give a false lack of growth. Growth can be very sensitive to those sizes: making one residue 7% smaller cut one cycle's a hundredfold, and giving fragments that differ only in H their own sizes, in place of one, moved some onsets by over 200 K, in several functionals alike. Growth counts as the film's where it's near its composition, the precursor doesn't go on depositing with its residues, and no one foreign solid stays favoured, with over one atom a nm² of its foreign elements on the face, through all the doses (in unlimited growth, the precursor's) of the last cycle, or of most of the last ones where they swing. One usually is after some dose, so a real film may be impure. Growth doesn't count as self-limited where a longer dose of the precursor, or of a co-reactant with Al or Zn, was found to raise the deposit steeply, to several layers. All four functionals put every checked deposition from a halide, a carbonyl or RuO4 too far uphill, by about half of its enthalpy's mean size, so a lack of growth, or etching, may be false even where they agree. This model missed our pass mark against published processes (70% of each outcome right, and temperatures within 50 K, better than guessing their median and 75% in order). So did an earlier version, whose cases guided its changes. It ran at its own doses, on flat faces, and is fitted to no case, but wasn't built blind to any. Growth counted, self-limited or not, at any temperature that the paper tried, unless one foreign solid stayed favoured. The figures are rev-vdW-DF2's. Its new cases are too few for a pass. Of 6 processes that grew the metal, it grew it in 3, but all of those are just old cases with one more dose. In 6 that grew an oxide or a nitride, it grew no metal, but nothing else either. For 7 precursors, its temperatures of decomposition were a mean 219 K from the published ones (42% of the absolute temperature; +162 K with its sign), or 120 K (23%; +40 K) if their carbon can become graphite, against 85 K for guessing their median. Many of the published ones are only upper bounds, and one is disputed. On the old cases, which are no test of the changes, it grew the metal in 19 of the 24 that did (RPBE in 4, and rev-vdW-DF2 in 2 if every adsorbate crowds every other), and wrongly in 3 of the 11 that didn't. It was off by 78 K (16%; +58 K) in 18 lowest reported temperatures of growth, against 47 K for guessing, and by 267 K (50%; +255 K) in 8 of decomposition, or 126 K (24%; +37 K) with graphite, against 86 K. Temperatures outside 50 to 650 °C count as those ends, and without graphite 9 of the 15 precursors didn't decompose below 650 °C. Most of the processes that grew the metal burn the ligands of Ru, Rh or Ir, and none confirms the model's growth from a chloride, or of a silicide or an aluminide. The model also missed our pass mark on published processes for Co, Cu, Ni, Pt, W and four nitrides, with no silicide or aluminide among them. They were listed beforehand, but the model was then changed after runs on closely related cycles, and a few weren't calculated. In rev-vdW-DF2 it grew the metal in 13 of 15 that did (7 if every adsorbate crowds every other, and 4 in RPBE), though two of those were only a Cu precursor's own decomposition. The count stayed at 13 until more of nitrogen's steps were added, which made it 14, but that came after these results had been seen, so the gain is no test. It grew the metal in just 2 of 12 more that had been set aside as poorer tests. It grew a conducting nitride in 2 of 10 that did, and only from 450 °C. Of 28 that gave an oxide, another nitride or nothing, it wrongly grew the conductor in 11 (4 with that crowding), and nothing in 14. With O₂ or O₃ as the only co-reactant, all 12 processes of Co, Cu, Ni and W really gave oxides, but it gave the metal in 7. It was off by a mean 122 K (23% of the absolute temperature; +89 K with its sign) in 11 lowest reported temperatures of growth, most of all on the nitrides, against 79 K for guessing their median. In 11 temperatures of decomposition, many only bounds and none on Cu or Ni, it was off by 264 K (51%; +264 K), or 135 K (26%; +84 K) with graphite, against 66 K. Those figures count as 650 °C the 2 that didn't grow below that, and the 7 that didn't decompose (1 with graphite)."], "members": [{"member": "Mo₃Si(110)", "note": "None up to 923 K in RPBE. Perhaps lower in rev-vdW-DF2. Any metal from the precursor by itself grows at this compound face's rates, though it would soon cover the face, so such growth may be false. The precursor's carbon has no sink in the model's main runs, so any that stays shuts the face, and limits the growth by assumption. A lack of deposition by the precursor alone, or a window's upper end, is therefore no sign that it's stable. In the other limit, if its carbon can also become graphite with no barrier, which may be too easy, the precursor alone first goes on depositing at 250 °C in rev-vdW-DF2. Only bare C atoms and chains become graphite, so any other fragments can jam the face, and delay that by over 100 K. Near or below the simulated amounts of N*, DFT's layers rebuild the face or react, so their saturation is unsure, and a real face may go on reacting.", "rev-vdW-DF2": 323.0, "r²SCAN+rVV10": 348.0, "optB88-vdW": 348.0}, {"member": "Mo₅Si₃(110)", "note": "None up to 923 K in RPBE. Perhaps lower in rev-vdW-DF2, r²SCAN+rVV10 and optB88-vdW. Any metal from the precursor by itself grows at this compound face's rates, though it would soon cover the face, so such growth may be false. The precursor's carbon has no sink in the model's main runs, so any that stays shuts the face, and limits the growth by assumption. A lack of deposition by the precursor alone, or a window's upper end, is therefore no sign that it's stable. In the other limit, if its carbon can also become graphite with no barrier, which may be too easy, the precursor alone first goes on depositing at 475 °C in rev-vdW-DF2. Only bare C atoms and chains become graphite, so any other fragments can jam the face, and delay that by over 100 K. Near or below the simulated amounts of N*, DFT's layers rebuild the face or react, so their saturation is unsure, and a real face may go on reacting.", "rev-vdW-DF2": 323.0, "r²SCAN+rVV10": 323.0, "optB88-vdW": 323.0}, {"member": "hexagonal MoSi₂(10-11)", "note": "None up to 923 K in RPBE. Perhaps lower in rev-vdW-DF2, r²SCAN+rVV10 and optB88-vdW. Any metal from the precursor by itself grows at this compound face's rates, though it would soon cover the face, so such growth may be false. The precursor's carbon has no sink in the model's main runs, so any that stays shuts the face, and limits the growth by assumption. A lack of deposition by the precursor alone, or a window's upper end, is therefore no sign that it's stable. In the other limit, if its carbon can also become graphite with no barrier, which may be too easy, the precursor alone first goes on depositing at 550 °C in rev-vdW-DF2. Only bare C atoms and chains become graphite, so any other fragments can jam the face, and delay that by over 100 K. Near or below the simulated amounts of N*, DFT's layers rebuild the face or react, so their saturation is unsure, and a real face may go on reacting.", "rev-vdW-DF2": 323.0, "r²SCAN+rVV10": 323.0, "optB88-vdW": 323.0}, {"member": "tetragonal MoSi₂(110)", "note": "None up to 923 K in RPBE. Perhaps lower in rev-vdW-DF2, r²SCAN+rVV10 and optB88-vdW. Any metal from the precursor by itself grows at this compound face's rates, though it would soon cover the face, so such growth may be false. The precursor's carbon has no sink in the model's main runs, so any that stays shuts the face, and limits the growth by assumption. A lack of deposition by the precursor alone, or a window's upper end, is therefore no sign that it's stable. In the other limit, if its carbon can also become graphite with no barrier, which may be too easy, the precursor alone first goes on depositing at 400 °C in rev-vdW-DF2. Only bare C atoms and chains become graphite, so any other fragments can jam the face, and delay that by over 100 K. Near or below the simulated amounts of N*, DFT's layers rebuild the face or react, so their saturation is unsure, and a real face may go on reacting.", "rev-vdW-DF2": 323.0, "r²SCAN+rVV10": 323.0, "optB88-vdW": 323.0}, {"member": "tetragonal MoSi₂(112)", "note": "None up to 923 K in rev-vdW-DF2, r²SCAN+rVV10, optB88-vdW and RPBE. Any metal from the precursor by itself grows at this compound face's rates, though it would soon cover the face, so such growth may be false. The precursor's carbon has no sink in the model's main runs, so any that stays shuts the face, and limits the growth by assumption. A lack of deposition by the precursor alone, or a window's upper end, is therefore no sign that it's stable. In the other limit, if its carbon can also become graphite with no barrier, which may be too easy, the precursor alone first goes on depositing at 500 °C in rev-vdW-DF2. Only bare C atoms and chains become graphite, so any other fragments can jam the face, and delay that by over 100 K. Near or below the simulated amounts of N*, DFT's layers rebuild the face or react, so their saturation is unsure, and a real face may go on reacting."}], "agreement": {"margin": 25.0, "all methods": {"on_each_member's_sign": {"agree": 4, "disagree": 0}, "on_each_pair's_order": {"agree": 0, "disagree": 0, "too_close_to_tell": 6}}, "r²SCAN+rVV10 against rev-vdW-DF2": {"on_each_member's_sign": {"agree": 4, "disagree": 0}, "on_each_pair's_order": {"agree": 0, "disagree": 0, "too_close_to_tell": 6}, "mean_difference": 6.25, "mean_absolute_difference_as_percent_of_the_mean_size": 1.9, "mean_absolute_difference_in_changes_between_members_as_percent_of_their_mean_size": null}, "optB88-vdW against rev-vdW-DF2": {"on_each_member's_sign": {"agree": 4, "disagree": 0}, "on_each_pair's_order": {"agree": 0, "disagree": 0, "too_close_to_tell": 6}, "mean_difference": 6.25, "mean_absolute_difference_as_percent_of_the_mean_size": 1.9, "mean_absolute_difference_in_changes_between_members_as_percent_of_their_mean_size": null}}}, {"quantity": "the lowest temperature at which the precursor by itself goes on depositing if its carbon can also become graphite with no barrier, in K", "methods_and_checks": ["Our own mean-field simulations of thermal ALD on one face of the film, every 25 °C from 50 to 650 °C, with rate constants from plane-wave DFT: rev-vdW-DF2's structures and vibrations, and each functional's single points. Doses are 10 Pa of the precursor for 2 s and 100 Pa of each co-reactant for 10 s. optB88-vdW is close kin to rev-vdW-DF2, and RPBE has no dispersion, which can give a molecule a false barrier to landing. The model has only the film's own surface and buries free carbon only where a quantity says so, so it can miss the decomposition that ends a real window. It assumes that by-products never return, so that an uphill cycle can run, that a dose of Si or B limits itself, and that just one layer of a compound film can react in a cycle, and mixes freely. It also assumes that H and a co-reactant's own species don't crowd the precursor's, though in DFT's layers they do. Many windows rest on that, so a note gives rev-vdW-DF2's value with shared crowding where it differs. Each cycle has its own list of steps, whose choice can change a carbon-bearing precursor's growth hundreds of times, and decide whether there is any. A full layer can jam, since a step's products need their whole size in it, which can give a false lack of growth. Growth can be very sensitive to those sizes: making one residue 7% smaller cut one cycle's a hundredfold, and giving fragments that differ only in H their own sizes, in place of one, moved some onsets by over 200 K, in several functionals alike. Growth counts as the film's where it's near its composition, the precursor doesn't go on depositing with its residues, and no one foreign solid stays favoured, with over one atom a nm² of its foreign elements on the face, through all the doses (in unlimited growth, the precursor's) of the last cycle, or of most of the last ones where they swing. One usually is after some dose, so a real film may be impure. Growth doesn't count as self-limited where a longer dose of the precursor, or of a co-reactant with Al or Zn, was found to raise the deposit steeply, to several layers. All four functionals put every checked deposition from a halide, a carbonyl or RuO4 too far uphill, by about half of its enthalpy's mean size, so a lack of growth, or etching, may be false even where they agree. This model missed our pass mark against published processes (70% of each outcome right, and temperatures within 50 K, better than guessing their median and 75% in order). So did an earlier version, whose cases guided its changes. It ran at its own doses, on flat faces, and is fitted to no case, but wasn't built blind to any. Growth counted, self-limited or not, at any temperature that the paper tried, unless one foreign solid stayed favoured. The figures are rev-vdW-DF2's. Its new cases are too few for a pass. Of 6 processes that grew the metal, it grew it in 3, but all of those are just old cases with one more dose. In 6 that grew an oxide or a nitride, it grew no metal, but nothing else either. For 7 precursors, its temperatures of decomposition were a mean 219 K from the published ones (42% of the absolute temperature; +162 K with its sign), or 120 K (23%; +40 K) if their carbon can become graphite, against 85 K for guessing their median. Many of the published ones are only upper bounds, and one is disputed. On the old cases, which are no test of the changes, it grew the metal in 19 of the 24 that did (RPBE in 4, and rev-vdW-DF2 in 2 if every adsorbate crowds every other), and wrongly in 3 of the 11 that didn't. It was off by 78 K (16%; +58 K) in 18 lowest reported temperatures of growth, against 47 K for guessing, and by 267 K (50%; +255 K) in 8 of decomposition, or 126 K (24%; +37 K) with graphite, against 86 K. Temperatures outside 50 to 650 °C count as those ends, and without graphite 9 of the 15 precursors didn't decompose below 650 °C. Most of the processes that grew the metal burn the ligands of Ru, Rh or Ir, and none confirms the model's growth from a chloride, or of a silicide or an aluminide. The model also missed our pass mark on published processes for Co, Cu, Ni, Pt, W and four nitrides, with no silicide or aluminide among them. They were listed beforehand, but the model was then changed after runs on closely related cycles, and a few weren't calculated. In rev-vdW-DF2 it grew the metal in 13 of 15 that did (7 if every adsorbate crowds every other, and 4 in RPBE), though two of those were only a Cu precursor's own decomposition. The count stayed at 13 until more of nitrogen's steps were added, which made it 14, but that came after these results had been seen, so the gain is no test. It grew the metal in just 2 of 12 more that had been set aside as poorer tests. It grew a conducting nitride in 2 of 10 that did, and only from 450 °C. Of 28 that gave an oxide, another nitride or nothing, it wrongly grew the conductor in 11 (4 with that crowding), and nothing in 14. With O₂ or O₃ as the only co-reactant, all 12 processes of Co, Cu, Ni and W really gave oxides, but it gave the metal in 7. It was off by a mean 122 K (23% of the absolute temperature; +89 K with its sign) in 11 lowest reported temperatures of growth, most of all on the nitrides, against 79 K for guessing their median. In 11 temperatures of decomposition, many only bounds and none on Cu or Ni, it was off by 264 K (51%; +264 K), or 135 K (26%; +84 K) with graphite, against 66 K. Those figures count as 650 °C the 2 that didn't grow below that, and the 7 that didn't decompose (1 with graphite)."], "members": [{"member": "Mo₃Si(110)", "note": "No temperature can be given in RPBE. Any metal from the precursor by itself grows at this compound face's rates, though it would soon cover the face, so such growth may be false. The precursor's carbon has no sink in the model's main runs, so any that stays shuts the face, and limits the growth by assumption. A lack of deposition by the precursor alone, or a window's upper end, is therefore no sign that it's stable. In the other limit, if its carbon can also become graphite with no barrier, which may be too easy, the precursor alone first goes on depositing at 250 °C in rev-vdW-DF2. Only bare C atoms and chains become graphite, so any other fragments can jam the face, and delay that by over 100 K. Near or below the simulated amounts of N*, DFT's layers rebuild the face or react, so their saturation is unsure, and a real face may go on reacting.", "rev-vdW-DF2": 523.0, "optB88-vdW": 573.0}, {"member": "Mo₅Si₃(110)", "note": "No temperature can be given in RPBE. Any metal from the precursor by itself grows at this compound face's rates, though it would soon cover the face, so such growth may be false. The precursor's carbon has no sink in the model's main runs, so any that stays shuts the face, and limits the growth by assumption. A lack of deposition by the precursor alone, or a window's upper end, is therefore no sign that it's stable. In the other limit, if its carbon can also become graphite with no barrier, which may be too easy, the precursor alone first goes on depositing at 475 °C in rev-vdW-DF2. Only bare C atoms and chains become graphite, so any other fragments can jam the face, and delay that by over 100 K. Near or below the simulated amounts of N*, DFT's layers rebuild the face or react, so their saturation is unsure, and a real face may go on reacting.", "rev-vdW-DF2": 748.0, "optB88-vdW": 798.0}, {"member": "hexagonal MoSi₂(10-11)", "note": "No temperature can be given in RPBE. Any metal from the precursor by itself grows at this compound face's rates, though it would soon cover the face, so such growth may be false. The precursor's carbon has no sink in the model's main runs, so any that stays shuts the face, and limits the growth by assumption. A lack of deposition by the precursor alone, or a window's upper end, is therefore no sign that it's stable. In the other limit, if its carbon can also become graphite with no barrier, which may be too easy, the precursor alone first goes on depositing at 550 °C in rev-vdW-DF2. Only bare C atoms and chains become graphite, so any other fragments can jam the face, and delay that by over 100 K. Near or below the simulated amounts of N*, DFT's layers rebuild the face or react, so their saturation is unsure, and a real face may go on reacting.", "r²SCAN+rVV10": 923.0}, {"member": "tetragonal MoSi₂(110)", "note": "No temperature can be given in RPBE. Any metal from the precursor by itself grows at this compound face's rates, though it would soon cover the face, so such growth may be false. The precursor's carbon has no sink in the model's main runs, so any that stays shuts the face, and limits the growth by assumption. A lack of deposition by the precursor alone, or a window's upper end, is therefore no sign that it's stable. In the other limit, if its carbon can also become graphite with no barrier, which may be too easy, the precursor alone first goes on depositing at 400 °C in rev-vdW-DF2. Only bare C atoms and chains become graphite, so any other fragments can jam the face, and delay that by over 100 K. Near or below the simulated amounts of N*, DFT's layers rebuild the face or react, so their saturation is unsure, and a real face may go on reacting.", "rev-vdW-DF2": 673.0, "r²SCAN+rVV10": 873.0, "optB88-vdW": 673.0}, {"member": "tetragonal MoSi₂(112)", "note": "No temperature can be given in RPBE. With shared crowding, 573 K. Any metal from the precursor by itself grows at this compound face's rates, though it would soon cover the face, so such growth may be false. The precursor's carbon has no sink in the model's main runs, so any that stays shuts the face, and limits the growth by assumption. A lack of deposition by the precursor alone, or a window's upper end, is therefore no sign that it's stable. In the other limit, if its carbon can also become graphite with no barrier, which may be too easy, the precursor alone first goes on depositing at 500 °C in rev-vdW-DF2. Only bare C atoms and chains become graphite, so any other fragments can jam the face, and delay that by over 100 K. Near or below the simulated amounts of N*, DFT's layers rebuild the face or react, so their saturation is unsure, and a real face may go on reacting.", "rev-vdW-DF2": 773.0, "r²SCAN+rVV10": 523.0, "optB88-vdW": 798.0}]}, {"quantity": "the width of the film's window of self-limited growth up to 400 °C, in K (25 for each temperature in it)", "methods_and_checks": ["Our own mean-field simulations of thermal ALD on one face of the film, every 25 °C from 50 to 650 °C, with rate constants from plane-wave DFT: rev-vdW-DF2's structures and vibrations, and each functional's single points. Doses are 10 Pa of the precursor for 2 s and 100 Pa of each co-reactant for 10 s. optB88-vdW is close kin to rev-vdW-DF2, and RPBE has no dispersion, which can give a molecule a false barrier to landing. The model has only the film's own surface and buries free carbon only where a quantity says so, so it can miss the decomposition that ends a real window. It assumes that by-products never return, so that an uphill cycle can run, that a dose of Si or B limits itself, and that just one layer of a compound film can react in a cycle, and mixes freely. It also assumes that H and a co-reactant's own species don't crowd the precursor's, though in DFT's layers they do. Many windows rest on that, so a note gives rev-vdW-DF2's value with shared crowding where it differs. Each cycle has its own list of steps, whose choice can change a carbon-bearing precursor's growth hundreds of times, and decide whether there is any. A full layer can jam, since a step's products need their whole size in it, which can give a false lack of growth. Growth can be very sensitive to those sizes: making one residue 7% smaller cut one cycle's a hundredfold, and giving fragments that differ only in H their own sizes, in place of one, moved some onsets by over 200 K, in several functionals alike. Growth counts as the film's where it's near its composition, the precursor doesn't go on depositing with its residues, and no one foreign solid stays favoured, with over one atom a nm² of its foreign elements on the face, through all the doses (in unlimited growth, the precursor's) of the last cycle, or of most of the last ones where they swing. One usually is after some dose, so a real film may be impure. Growth doesn't count as self-limited where a longer dose of the precursor, or of a co-reactant with Al or Zn, was found to raise the deposit steeply, to several layers. All four functionals put every checked deposition from a halide, a carbonyl or RuO4 too far uphill, by about half of its enthalpy's mean size, so a lack of growth, or etching, may be false even where they agree. This model missed our pass mark against published processes (70% of each outcome right, and temperatures within 50 K, better than guessing their median and 75% in order). So did an earlier version, whose cases guided its changes. It ran at its own doses, on flat faces, and is fitted to no case, but wasn't built blind to any. Growth counted, self-limited or not, at any temperature that the paper tried, unless one foreign solid stayed favoured. The figures are rev-vdW-DF2's. Its new cases are too few for a pass. Of 6 processes that grew the metal, it grew it in 3, but all of those are just old cases with one more dose. In 6 that grew an oxide or a nitride, it grew no metal, but nothing else either. For 7 precursors, its temperatures of decomposition were a mean 219 K from the published ones (42% of the absolute temperature; +162 K with its sign), or 120 K (23%; +40 K) if their carbon can become graphite, against 85 K for guessing their median. Many of the published ones are only upper bounds, and one is disputed. On the old cases, which are no test of the changes, it grew the metal in 19 of the 24 that did (RPBE in 4, and rev-vdW-DF2 in 2 if every adsorbate crowds every other), and wrongly in 3 of the 11 that didn't. It was off by 78 K (16%; +58 K) in 18 lowest reported temperatures of growth, against 47 K for guessing, and by 267 K (50%; +255 K) in 8 of decomposition, or 126 K (24%; +37 K) with graphite, against 86 K. Temperatures outside 50 to 650 °C count as those ends, and without graphite 9 of the 15 precursors didn't decompose below 650 °C. Most of the processes that grew the metal burn the ligands of Ru, Rh or Ir, and none confirms the model's growth from a chloride, or of a silicide or an aluminide. The model also missed our pass mark on published processes for Co, Cu, Ni, Pt, W and four nitrides, with no silicide or aluminide among them. They were listed beforehand, but the model was then changed after runs on closely related cycles, and a few weren't calculated. In rev-vdW-DF2 it grew the metal in 13 of 15 that did (7 if every adsorbate crowds every other, and 4 in RPBE), though two of those were only a Cu precursor's own decomposition. The count stayed at 13 until more of nitrogen's steps were added, which made it 14, but that came after these results had been seen, so the gain is no test. It grew the metal in just 2 of 12 more that had been set aside as poorer tests. It grew a conducting nitride in 2 of 10 that did, and only from 450 °C. Of 28 that gave an oxide, another nitride or nothing, it wrongly grew the conductor in 11 (4 with that crowding), and nothing in 14. With O₂ or O₃ as the only co-reactant, all 12 processes of Co, Cu, Ni and W really gave oxides, but it gave the metal in 7. It was off by a mean 122 K (23% of the absolute temperature; +89 K with its sign) in 11 lowest reported temperatures of growth, most of all on the nitrides, against 79 K for guessing their median. In 11 temperatures of decomposition, many only bounds and none on Cu or Ni, it was off by 264 K (51%; +264 K), or 135 K (26%; +84 K) with graphite, against 66 K. Those figures count as 650 °C the 2 that didn't grow below that, and the 7 that didn't decompose (1 with graphite)."], "members": [{"member": "Mo₃Si(110)", "note": "Any metal from the precursor by itself grows at this compound face's rates, though it would soon cover the face, so such growth may be false. The precursor's carbon has no sink in the model's main runs, so any that stays shuts the face, and limits the growth by assumption. A lack of deposition by the precursor alone, or a window's upper end, is therefore no sign that it's stable. In the other limit, if its carbon can also become graphite with no barrier, which may be too easy, the precursor alone first goes on depositing at 250 °C in rev-vdW-DF2. Only bare C atoms and chains become graphite, so any other fragments can jam the face, and delay that by over 100 K. In rev-vdW-DF2 at 375 °C a dose converts or removes nearly all of the main solid in the one layer within reach, so with a deeper reach it might go on. Near or below the simulated amounts of N*, DFT's layers rebuild the face or react, so their saturation is unsure, and a real face may go on reacting.", "rev-vdW-DF2": 0.0, "r²SCAN+rVV10": 0.0, "optB88-vdW": 0.0, "RPBE": 0.0}, {"member": "Mo₅Si₃(110)", "note": "Any metal from the precursor by itself grows at this compound face's rates, though it would soon cover the face, so such growth may be false. The precursor's carbon has no sink in the model's main runs, so any that stays shuts the face, and limits the growth by assumption. A lack of deposition by the precursor alone, or a window's upper end, is therefore no sign that it's stable. In the other limit, if its carbon can also become graphite with no barrier, which may be too easy, the precursor alone first goes on depositing at 475 °C in rev-vdW-DF2. Only bare C atoms and chains become graphite, so any other fragments can jam the face, and delay that by over 100 K. Near or below the simulated amounts of N*, DFT's layers rebuild the face or react, so their saturation is unsure, and a real face may go on reacting.", "rev-vdW-DF2": 0.0, "r²SCAN+rVV10": 0.0, "optB88-vdW": 0.0, "RPBE": 0.0}, {"member": "hexagonal MoSi₂(10-11)", "note": "Any metal from the precursor by itself grows at this compound face's rates, though it would soon cover the face, so such growth may be false. The precursor's carbon has no sink in the model's main runs, so any that stays shuts the face, and limits the growth by assumption. A lack of deposition by the precursor alone, or a window's upper end, is therefore no sign that it's stable. In the other limit, if its carbon can also become graphite with no barrier, which may be too easy, the precursor alone first goes on depositing at 550 °C in rev-vdW-DF2. Only bare C atoms and chains become graphite, so any other fragments can jam the face, and delay that by over 100 K. Near or below the simulated amounts of Cl* and N*, DFT's layers rebuild the face or react, so their saturation is unsure, and a real face may go on reacting.", "rev-vdW-DF2": 0.0, "r²SCAN+rVV10": 0.0, "optB88-vdW": 0.0, "RPBE": 0.0}, {"member": "tetragonal MoSi₂(110)", "note": "Any metal from the precursor by itself grows at this compound face's rates, though it would soon cover the face, so such growth may be false. The precursor's carbon has no sink in the model's main runs, so any that stays shuts the face, and limits the growth by assumption. A lack of deposition by the precursor alone, or a window's upper end, is therefore no sign that it's stable. In the other limit, if its carbon can also become graphite with no barrier, which may be too easy, the precursor alone first goes on depositing at 400 °C in rev-vdW-DF2. Only bare C atoms and chains become graphite, so any other fragments can jam the face, and delay that by over 100 K. Near or below the simulated amounts of N*, DFT's layers rebuild the face or react, so their saturation is unsure, and a real face may go on reacting.", "rev-vdW-DF2": 0.0, "r²SCAN+rVV10": 0.0, "optB88-vdW": 0.0, "RPBE": 0.0}, {"member": "tetragonal MoSi₂(112)", "note": "Any metal from the precursor by itself grows at this compound face's rates, though it would soon cover the face, so such growth may be false. The precursor's carbon has no sink in the model's main runs, so any that stays shuts the face, and limits the growth by assumption. A lack of deposition by the precursor alone, or a window's upper end, is therefore no sign that it's stable. In the other limit, if its carbon can also become graphite with no barrier, which may be too easy, the precursor alone first goes on depositing at 500 °C in rev-vdW-DF2. Only bare C atoms and chains become graphite, so any other fragments can jam the face, and delay that by over 100 K. Near or below the simulated amounts of N*, DFT's layers rebuild the face or react, so their saturation is unsure, and a real face may go on reacting.", "rev-vdW-DF2": 0.0, "r²SCAN+rVV10": 0.0, "optB88-vdW": 0.0, "RPBE": 0.0}], "agreement": {"margin": 25.0, "all methods but RPBE": {"on_each_member's_sign": {"agree": 0, "disagree": 0, "too_close_to_tell": 5}, "on_each_pair's_order": {"agree": 0, "disagree": 0, "too_close_to_tell": 10}}, "all methods": {"on_each_member's_sign": {"agree": 0, "disagree": 0, "too_close_to_tell": 5}, "on_each_pair's_order": {"agree": 0, "disagree": 0, "too_close_to_tell": 10}}, "r²SCAN+rVV10 against rev-vdW-DF2": {"on_each_member's_sign": {"agree": 0, "disagree": 0, "too_close_to_tell": 5}, "on_each_pair's_order": {"agree": 0, "disagree": 0, "too_close_to_tell": 10}, "mean_difference": 0.0, "mean_absolute_difference_as_percent_of_the_mean_size": null, "mean_absolute_difference_in_changes_between_members_as_percent_of_their_mean_size": null}, "optB88-vdW against rev-vdW-DF2": {"on_each_member's_sign": {"agree": 0, "disagree": 0, "too_close_to_tell": 5}, "on_each_pair's_order": {"agree": 0, "disagree": 0, "too_close_to_tell": 10}, "mean_difference": 0.0, "mean_absolute_difference_as_percent_of_the_mean_size": null, "mean_absolute_difference_in_changes_between_members_as_percent_of_their_mean_size": null}, "RPBE against rev-vdW-DF2": {"on_each_member's_sign": {"agree": 0, "disagree": 0, "too_close_to_tell": 5}, "on_each_pair's_order": {"agree": 0, "disagree": 0, "too_close_to_tell": 10}, "mean_difference": 0.0, "mean_absolute_difference_as_percent_of_the_mean_size": null, "mean_absolute_difference_in_changes_between_members_as_percent_of_their_mean_size": null}}}]}